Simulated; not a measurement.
{"formula": "BaAl2P2", "space_group": "P2_1/c", "property": "band gap", "method": {"name": "HSE06, without phonons or spin–orbit coupling, but for the values that name the coupling", "program": "dft", "known_error": "In our tests on 150 semiconductors to which it gave 1 to 4 eV, HSE06 missed the measured gap by 0.3 eV on average, and was up to about 1 eV too narrow in ionic ones."}, "notes": ["HSE06's band edges were sought on its k-mesh, at points where the ground state's bands lie at or near their edges, and where its own levels pointed to a narrower gap. So a place that symmetry doesn't fix is usually taken from those bands, and is only rough.", "Coordinates of k are in the reciprocal axes of the conventional cell."], "caution": "The crystal's structure or ground state is in some doubt; see the notes after the results.", "structure": {"cell": {"a": 7.476, "b": 9.712, "c": 7.412, "beta": 115.18}, "sites": [["Ba", "4e", 0.0818, 0.0985, 0.2741], ["Al", "4e", 0.4373, 0.7131, 0.8788], ["Al", "4e", 0.4428, 0.0057, 0.769], ["P", "4e", 0.2388, 0.6797, 0.0613], ["P", "4e", 0.298, 0.1179, 0.9655]], "relaxed_in": "r²SCAN", "starting_structure": "a guess, made by putting other elements into another crystal's structure, and relaxing or resizing it with learned potentials"}, "values": {"band_gap_eV": 1.56, "gap_type": "indirect", "valence_top_at": "Γ", "conduction_bottom_at": "near k = (0.31, 0, −0.05)", "least_direct_gap_eV": 1.64, "least_direct_gap_at": "near k = (0.27, 0, −0.07)", "band_gap_with_spin_orbit_eV": 1.55}, "ground_state": {"method": "r²SCAN", "program": "dft", "energy_above_hull_meV_per_atom": 19, "band_gap_eV": 1.3, "magnetic_order": "none"}, "notes_on_the_results": {"notes": ["At their nearest, the two edges' k-points lie 0.28 Å⁻¹ apart.", "The gap with spin–orbit coupling is HSE06's, less the 0.01 eV that the coupling takes from the gap in r²SCAN on this structure.", "The remaining notes are on the crystal's structure and ground state.", "Learned potentials relaxed some other structures of this formula and put them higher, and DFT didn't calculate them, so one may still be lower."]}, "run_times": {"this_property": ["HSE06 single point with band energies (20 atoms, 45 k-points, bands at 11 k-points): 34 s on 32 vCPUs (AMD EPYC).", "r²SCAN+SOC single point with band energies (20 atoms, 3×3×3 k-mesh, with a search for the band edges over many further k-points): 28 s on 16 vCPUs (AMD EPYC).", "Together these used 26 vCPU-minutes.", "Of these, the runs added for a study of the band edges with spin–orbit coupling (methods run: r²SCAN+SOC) used 7.5 vCPU-minutes.", "A calculation may also rest on runs that weren't added for it."]}}